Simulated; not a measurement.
{"material": "P4/nmm LaCuOS(001) on F-43m GaSb(100)", "family": "junctions of semiconductors and insulators", "design": {"substrate": "GaSb", "film": "LaCuOS", "fit": 1}, "method": "One abrupt interface between two stoichiometric slabs in vacuum, at 0 K, with the film strained to the substrate. Indices are on the axes of each space group's standard setting. Each crystal was relaxed beforehand in r²SCAN+rVV10 in VASP. The learned potential PET-MAD ranked its faces and endings, and with D3 chose the arrangement, and but for magnetic metals and some other magnets set the film's thinning and inner displacements and each slab's far face, which DFT holds as they are. r²SCAN+rVV10 in our DFT code (PAW, 480 eV, dipole correction) relaxed up to 6 Å on each side of the interface, and the same atoms of each slab alone, for up to three pairs of endings. The values are those of the pair with the highest work of separation less the cost of its two cuts, which is the potential's less what the bare slabs gain in DFT. Band edges are those of the unstrained bulk crystals in HSE06, plus any spin–orbit shift from r²SCAN in VASP, lined up by the atoms' potentials in each slab's middle, and followed to the interface along any field there.", "check_against_measurements": {"summary": "The valence offsets were compared with published measurements on 103 pairs, whatever face was measured, and the conduction offsets on 40, many of them derived from measured gaps. They were 0.91 and 0.93 eV off (root mean square). Half of the valence offsets were within 0.38 eV, but 19 missed by over 1 eV, and the worst by 3.9 eV. Sorted afterwards, those with a face that is said to be made neutral by a partly filled plane, or with a warning of a field, did no better than predicting no change, and those with a gap of over 6 eV were about 1.2 eV off. The work and the dipole are unchecked. About a fifth of the library was added after this comparison: most of its magnets, ordered alloys and semimetals, every crystal of over 24 atoms, and those with Pr, Nd or a noble gas.", "properties": {"valence offset": {"bar": "missed, with a mean error in a change of 0.92 eV, against a bar of 0.35 and 1.76 for predicting no change", "least_change_taken_as_resolved": "0.95 eV"}, "conduction offset": {"bar": "missed, with a mean error in a change of 0.70 eV, against a bar of 0.35 and 1.42 for predicting no change", "least_change_taken_as_resolved": "0.95 eV"}}}, "known_limit": "Our DFT code often warns that a k-mesh, which is shifted off Γ, lacks the crystal's symmetry. For 107 bulk crystals with that warning, the HSE06 gaps were within 0.1 eV of VASP's. Its effect on the slabs is untested.", "warnings": ["Nothing tests how far the two crystals would react in time, or whether this interface could be grown. Other faces, endings or oxygen contents can give very different values."], "caution": "Some of these results are doubtful; see the notes after them.", "substrate": {"formula": "GaSb", "space_group": "F-43m", "lattice_lengths_A": [6.11, 6.11, 6.11], "face": "(100)", "cells_in_the_ending": 2, "outer_planes_before_relaxing": "Ga, Sb₂ at 1.5 Å", "on_the_relaxed_bare_face": "each element's outermost atom lies at a depth of 0.0 Å for Ga and 0.1 Å for Sb", "hse06_gap_eV": 0.61, "r2scan_rvv10_gap_without_spin_orbit_coupling_eV": 0.49, "spin_orbit_coupling_included": true, "bare_ionisation_energy_eV": 4.34, "bare_electron_affinity_eV": 3.73}, "film": {"formula": "LaCuOS", "space_group": "P4/nmm", "lattice_lengths_A": [3.965, 3.965, 8.464], "face": "(001)", "cells_in_the_ending": 1, "outer_planes_before_relaxing": "Cu, S at 1.3 Å, La at 3.0 Å (the cut goes through a plane of Cu₂, and leaves it partly filled, with Cu)", "on_the_relaxed_bare_face": "each element's outermost atom lies at a depth of 0.0 Å for S, 0.9 Å for Cu, 3.7 Å for La and 5.0 Å for O", "note": "The lattice lengths are the unstrained crystal's, and the bare levels the strained film's.", "hse06_gap_eV": 2.86, "r2scan_rvv10_gap_without_spin_orbit_coupling_eV": 1.91, "spin_orbit_coupling_included": true, "bare_ionisation_energy_eV": 5.8, "bare_electron_affinity_eV": 2.95}, "fit": "5 cells of LaCuOS(001) on 4 of GaSb(100), with [2-10] along [01-1], in 74.7 Å² and 184 atoms; the film is strained by −2.5% and −2.5% in the plane and +2.8% along its normal", "values": {"valence_offset_eV": -0.69, "conduction_offset_eV": 1.56, "work_of_separation_J_per_m2": 1.14, "shortest_distance_across_A": 2.28, "interface_dipole_eV": 0.78, "alignment": "straddling (type I), with the lower conduction edge in GaSb and the higher valence edge in GaSb"}, "standard_errors": {}, "definitions": {"valence_offset_eV": "The film's valence edge less the substrate's.", "conduction_offset_eV": "The film's conduction edge less the substrate's.", "work_of_separation_J_per_m2": "The energy to part the interface into two relaxed slabs, with the film still strained.", "shortest_distance_across_A": "The shortest distance between an atom of the substrate and one of the film.", "interface_dipole_eV": "How far joining raises the film's levels against the substrate's, from where a common vacuum level puts them."}, "search": ["the learned potential PET-MAD, with D3's dispersion, relaxed 32 placings of 2 pairs of endings, and has a work of separation of 1.18 J/m² for this one", "GaSb(100) is made neutral by a partly filled outer plane, and ends, before relaxing and in 2 cells of its face, in Ga, Sb₂ at 1.5 Å", "LaCuOS ends, before relaxing and in one cell of its face, in Cu, S at 1.3 Å, La at 3.0 Å (the cut goes through a plane of Cu₂, and leaves it partly filled, with Cu)"], "other_endings": ["in the same DFT with GaSb ending in Sb, Ga₂ at 1.5 Å, which ranks 0.62 J/m² behind: valence offset −0.54 eV, conduction offset +1.70 eV, dipole +0.23 eV and work of separation 0.78 J/m², with a bare ionisation energy of 5.04 eV for GaSb and Cu–Ga nearest across (its joined cell's furthest atom, of Sb, moved 1.75 Å; less sure, for states deep in a bare slab's gap, a rearranged joined cell and a rearranged bare slab)"], "bonding": "shortest distance across 2.28 Å (S–Ga, the film's atom first); contacts within 1.17 times their covalent radii and 0.7 Å of both atoms' shortest: S–Ga 2.7 per nm² at 2.28–2.43 Å, Cu–Ga 4.0 per nm² at 2.39–2.66 Å, Cu–Sb 9.4 per nm² at 2.49–2.65 Å", "structure": {"cell_A": [[0.0, 8.64, 0.0], [-8.64, 0.0, 0.0], [0.0, 0.0, 64.0]], "symbols": "Ga Sb Sb Ga Ga Sb Sb Ga Ga Sb Sb Ga Ga Sb Sb Ga Ga Sb Sb Ga Ga Sb Sb Ga Ga Sb Sb Ga Ga Sb Sb Ga Ga Sb Sb Ga Ga Sb Sb Ga Ga Sb Sb Ga Ga Sb Sb Ga Ga Sb Sb Ga Ga Sb Sb Ga Ga Sb Sb Ga Ga Sb Sb Ga Cu S La O O La S Cu Cu S La O O La S Cu Cu S La O O La S Cu Cu S La O O La S Cu Cu S La O O La S Cu Cu S La O O La S Cu Cu S La O O La S Cu Cu S La O O La S Cu Cu S La O O La S Cu Cu S La O O La S Cu Cu S La O O La S Cu Cu S La O O La S Cu Cu S La O O La S Cu Cu S La O O La S Cu Cu S La O O La S Cu", "substrate_atoms": 64, "positions_from_the_learned_potential_A": [[-4.31, 4.32, 7.39], [-6.8, 4.32, 7.51], [-1.82, 4.32, 7.5], [-2.16, 6.48, 9.11], [-2.16, 2.16, 9.11], [-8.64, 2.15, 10.68], [-0.0, 6.49, 10.68], [-0.0, 0.0, 12.2], [-0.0, 4.32, 12.2], [-6.48, 4.32, 13.73], [-2.16, 4.32, 13.73], [-6.48, 2.16, 15.26], [-6.48, 6.48, 15.26], [-0.0, 2.16, 16.78], [-0.0, 6.48, 16.78], [-4.32, 4.32, 18.31], [0.0, 4.32, 18.31], [-6.48, 4.32, 19.84], [-2.16, 4.32, 19.84], [-6.48, 2.16, 21.37], [-2.16, 2.16, 21.37], [0.0, 2.16, 22.89], [-0.0, 6.48, 22.89], [-4.32, 4.32, 24.42], [0.0, 4.32, 24.42], [-6.5, 4.3, 25.96], [-2.14, 4.32, 25.94], [-2.08, 6.48, 27.46], [-2.15, 2.17, 27.47], [-0.13, 1.93, 29.13], [-8.57, 6.77, 29.09], [-0.25, 4.32, 30.16], [-8.63, 8.64, 7.39], [-2.48, 0.0, 7.51], [-6.14, 8.64, 7.5], [-6.48, 2.16, 9.11], [-6.48, 6.48, 9.11], [-4.32, 6.47, 10.68], [-4.32, 2.17, 10.68], [-4.32, 4.32, 12.2], [-4.32, 0.0, 12.2], [-2.16, 0.0, 13.73], [-6.48, 0.0, 13.73], [-2.16, 6.48, 15.26], [-2.16, 2.16, 15.26], [-4.32, 6.48, 16.78], [-4.32, 2.16, 16.78], [0.0, 0.0, 18.31], [-4.32, 0.0, 18.31], [-2.16, 8.64, 19.84], [-6.48, 0.0, 19.84], [-2.16, 6.48, 21.37], [-6.48, 6.48, 21.37], [-4.32, 6.48, 22.89], [-4.32, 2.16, 22.89], [0.0, 0.0, 24.42], [-4.32, 0.0, 24.42], [-2.17, 0.0, 25.94], [-6.47, 8.63, 25.95], [-6.64, 2.13, 27.5], [-6.48, 6.47, 27.49], [-4.23, 6.28, 28.96], [-4.42, 2.45, 28.92], [-3.97, 0.15, 30.19], [-8.23, 2.91, 56.61], [-6.5, 3.78, 55.76], [-7.36, 1.19, 54.01], [-8.23, 2.91, 52.72], [-5.64, 2.05, 52.71], [-6.5, 3.78, 51.41], [-7.37, 1.19, 49.79], [-8.23, 2.92, 48.39], [-5.64, 2.05, 48.39], [-6.5, 3.78, 46.99], [-7.37, 1.19, 45.35], [-8.23, 2.91, 44.04], [-5.64, 2.05, 44.04], [-6.5, 3.78, 42.73], [-7.37, 1.19, 41.09], [-8.23, 2.92, 39.69], [-5.64, 2.05, 39.69], [-6.5, 3.78, 38.29], [-7.38, 1.2, 36.66], [-8.24, 2.91, 35.33], [-5.64, 2.04, 35.37], [-6.49, 3.77, 34.04], [-7.28, 1.09, 32.31], [-5.46, 1.88, 31.27], [-4.77, 4.64, 56.61], [-3.05, 5.51, 55.76], [-3.91, 2.92, 54.01], [-4.77, 4.64, 52.72], [-2.18, 3.78, 52.71], [-3.05, 5.51, 51.41], [-3.91, 2.92, 49.79], [-4.78, 4.64, 48.39], [-2.18, 3.78, 48.39], [-3.05, 5.51, 46.99], [-3.91, 2.92, 45.35], [-4.78, 4.64, 44.04], [-2.18, 3.78, 44.04], [-3.05, 5.51, 42.73], [-3.91, 2.92, 41.09], [-4.78, 4.64, 39.69], [-2.18, 3.78, 39.69], [-3.05, 5.51, 38.29], [-3.9, 2.9, 36.65], [-4.77, 4.64, 35.41], [-2.17, 3.77, 35.35], [-3.06, 5.48, 34.08], [-3.9, 3.05, 32.5], [-4.15, 4.35, 30.68], [-6.5, 8.09, 56.61], [-4.78, 0.32, 55.76], [-5.64, 6.37, 54.01], [-6.5, 8.1, 52.72], [-3.91, 7.24, 52.71], [-4.78, 0.32, 51.41], [-5.64, 6.37, 49.79], [-6.5, 8.1, 48.39], [-3.91, 7.24, 48.39], [-4.78, 0.32, 46.99], [-5.64, 6.37, 45.35], [-6.51, 8.1, 44.04], [-3.91, 7.24, 44.04], [-4.78, 0.32, 42.73], [-5.64, 6.37, 41.09], [-6.5, 8.1, 39.69], [-3.91, 7.24, 39.69], [-4.78, 0.32, 38.29], [-5.64, 6.37, 36.67], [-6.51, 8.11, 35.4], [-3.91, 7.24, 35.35], [-4.79, 0.32, 34.04], [-5.72, 6.34, 32.57], [-3.9, 6.77, 31.41], [-3.04, 1.18, 56.61], [-1.32, 2.05, 55.76], [-2.18, 8.1, 54.01], [-3.05, 1.19, 52.72], [-0.45, 0.32, 52.71], [-1.32, 2.05, 51.41], [-2.18, 8.1, 49.79], [-3.05, 1.19, 48.39], [-0.45, 0.32, 48.39], [-1.32, 2.05, 46.99], [-2.18, 8.1, 45.35], [-3.05, 1.19, 44.04], [-0.46, 0.32, 44.04], [-1.32, 2.05, 42.73], [-2.18, 8.1, 41.09], [-3.05, 1.19, 39.69], [-0.45, 0.32, 39.69], [-1.32, 2.05, 38.29], [-2.19, 8.11, 36.63], [-3.03, 1.19, 35.31], [-0.47, 0.34, 35.32], [-1.31, 2.06, 33.98], [-2.26, 8.27, 31.98], [-0.14, 8.63, 30.93], [-1.31, 6.36, 56.61], [-8.23, 7.23, 55.76], [-0.45, 4.64, 54.01], [-1.32, 6.37, 52.72], [-7.37, 5.51, 52.71], [-8.23, 7.23, 51.41], [-0.46, 4.64, 49.79], [-1.32, 6.37, 48.39], [-7.37, 5.51, 48.39], [-8.23, 7.24, 46.99], [-0.46, 4.64, 45.35], [-1.32, 6.37, 44.04], [-7.37, 5.51, 44.04], [-8.23, 7.24, 42.73], [-0.46, 4.64, 41.09], [-1.32, 6.37, 39.69], [-7.37, 5.51, 39.69], [-8.23, 7.24, 38.29], [-0.45, 4.64, 36.65], [-1.32, 6.38, 35.35], [-7.37, 5.5, 35.37], [-8.21, 7.26, 34.08], [-0.44, 4.65, 32.41], [-7.49, 6.1, 31.3]], "relaxed_positions_A": [[-4.31, 4.32, 7.39], [-6.8, 4.32, 7.51], [-1.82, 4.32, 7.5], [-2.16, 6.48, 9.11], [-2.16, 2.16, 9.11], [-8.64, 2.15, 10.68], [-0.0, 6.49, 10.68], [0.0, 0.0, 12.2], [0.0, 4.32, 12.2], [-6.48, 4.32, 13.73], [-2.16, 4.32, 13.73], [-6.48, 2.16, 15.26], [-6.48, 6.48, 15.26], [0.0, 2.16, 16.78], [0.0, 6.48, 16.78], [-4.32, 4.32, 18.31], [0.0, 4.32, 18.31], [-6.48, 4.32, 19.84], [-2.16, 4.32, 19.84], [-6.48, 2.16, 21.37], [-2.16, 2.16, 21.37], [0.0, 2.16, 22.89], [0.0, 6.48, 22.89], [-4.32, 4.32, 24.42], [0.0, 4.32, 24.42], [-6.5, 4.29, 25.98], [-2.14, 4.34, 25.94], [-2.07, 6.5, 27.47], [-2.14, 2.18, 27.47], [-0.13, 1.91, 29.16], [-8.56, 6.77, 29.09], [-0.23, 4.32, 30.18], [-8.63, 8.64, 7.39], [-2.48, 0.0, 7.51], [-6.14, 8.64, 7.5], [-6.48, 2.16, 9.11], [-6.48, 6.48, 9.11], [-4.32, 6.47, 10.68], [-4.32, 2.17, 10.68], [-4.32, 4.32, 12.2], [-4.32, 0.0, 12.2], [-2.16, 0.0, 13.73], [-6.48, 0.0, 13.73], [-2.16, 6.48, 15.26], [-2.16, 2.16, 15.26], [-4.32, 6.48, 16.78], [-4.32, 2.16, 16.78], [0.0, 0.0, 18.31], [-4.32, 0.0, 18.31], [-2.16, 8.64, 19.84], [-6.48, 0.0, 19.84], [-2.16, 6.48, 21.37], [-6.48, 6.48, 21.37], [-4.32, 6.48, 22.89], [-4.32, 2.16, 22.89], [0.0, 0.0, 24.42], [-4.32, 0.0, 24.42], [-2.16, 0.02, 25.94], [-6.48, 8.6, 25.95], [-6.65, 2.1, 27.5], [-6.46, 6.45, 27.51], [-4.21, 6.29, 28.97], [-4.43, 2.4, 28.93], [-3.87, 0.14, 30.22], [-8.23, 2.93, 56.68], [-6.51, 3.8, 55.83], [-7.37, 1.21, 54.07], [-8.24, 2.93, 52.79], [-5.64, 2.07, 52.78], [-6.51, 3.8, 51.47], [-7.37, 1.21, 49.85], [-8.24, 2.94, 48.45], [-5.65, 2.07, 48.45], [-6.51, 3.8, 47.06], [-7.37, 1.21, 45.41], [-8.24, 2.94, 44.1], [-5.65, 2.07, 44.11], [-6.51, 3.8, 42.8], [-7.37, 1.21, 41.15], [-8.24, 2.94, 39.76], [-5.65, 2.07, 39.75], [-6.51, 3.8, 38.36], [-7.39, 1.23, 36.71], [-8.25, 2.94, 35.37], [-5.65, 2.07, 35.41], [-6.5, 3.8, 34.08], [-7.27, 1.11, 32.31], [-5.46, 1.95, 31.33], [-4.78, 4.66, 56.68], [-3.05, 5.53, 55.83], [-3.91, 2.94, 54.07], [-4.78, 4.66, 52.79], [-2.19, 3.8, 52.78], [-3.05, 5.53, 51.47], [-3.92, 2.94, 49.85], [-4.78, 4.66, 48.45], [-2.19, 3.8, 48.45], [-3.05, 5.53, 47.06], [-3.92, 2.94, 45.41], [-4.78, 4.66, 44.1], [-2.19, 3.8, 44.11], [-3.06, 5.53, 42.8], [-3.92, 2.94, 41.15], [-4.78, 4.66, 39.76], [-2.19, 3.8, 39.75], [-3.05, 5.53, 38.36], [-3.91, 2.92, 36.7], [-4.78, 4.66, 35.46], [-2.17, 3.79, 35.38], [-3.07, 5.5, 34.12], [-3.9, 3.09, 32.51], [-4.08, 4.31, 30.62], [-6.5, 8.11, 56.68], [-4.78, 0.34, 55.83], [-5.64, 6.39, 54.07], [-6.51, 8.12, 52.79], [-3.92, 7.26, 52.78], [-4.78, 0.34, 51.47], [-5.65, 6.39, 49.85], [-6.51, 8.12, 48.45], [-3.92, 7.26, 48.45], [-4.78, 0.34, 47.06], [-5.65, 6.39, 45.41], [-6.51, 8.12, 44.1], [-3.92, 7.26, 44.11], [-4.78, 0.34, 42.8], [-5.65, 6.39, 41.15], [-6.51, 8.12, 39.76], [-3.92, 7.26, 39.75], [-4.78, 0.34, 38.36], [-5.64, 6.39, 36.73], [-6.52, 8.13, 35.46], [-3.92, 7.26, 35.4], [-4.8, 0.33, 34.1], [-5.74, 6.4, 32.61], [-3.92, 6.7, 31.41], [-3.05, 1.2, 56.68], [-1.33, 2.07, 55.83], [-2.19, 8.12, 54.07], [-3.05, 1.21, 52.79], [-0.46, 0.34, 52.78], [-1.33, 2.07, 51.47], [-2.19, 8.12, 49.85], [-3.05, 1.21, 48.45], [-0.46, 0.35, 48.45], [-1.33, 2.07, 47.06], [-2.19, 8.12, 45.41], [-3.06, 1.21, 44.1], [-0.46, 0.34, 44.11], [-1.33, 2.07, 42.8], [-2.19, 8.12, 41.15], [-3.05, 1.21, 39.76], [-0.46, 0.35, 39.75], [-1.33, 2.07, 38.36], [-2.19, 8.13, 36.7], [-3.04, 1.21, 35.35], [-0.48, 0.37, 35.37], [-1.32, 2.08, 34.03], [-2.29, 8.27, 32.0], [-0.13, 8.64, 30.93], [-1.32, 6.38, 56.68], [-8.24, 7.25, 55.83], [-0.46, 4.66, 54.07], [-1.32, 6.39, 52.79], [-7.37, 5.53, 52.78], [-8.24, 7.25, 51.47], [-0.46, 4.66, 49.85], [-1.33, 6.39, 48.45], [-7.37, 5.53, 48.45], [-8.24, 7.26, 47.06], [-0.46, 4.66, 45.41], [-1.33, 6.39, 44.1], [-7.37, 5.53, 44.11], [-8.24, 7.26, 42.8], [-0.46, 4.66, 41.15], [-1.33, 6.39, 39.76], [-7.37, 5.53, 39.75], [-8.24, 7.26, 38.36], [-0.46, 4.66, 36.7], [-1.33, 6.4, 35.39], [-7.38, 5.53, 35.42], [-8.21, 7.28, 34.13], [-0.44, 4.68, 32.42], [-7.52, 6.16, 31.33]], "largest_force_eV_per_A": 0.02}, "notes_on_the_results": {"warnings": ["GaSb's bare levels, and so the dipole, are those of its partly filled plane, and may be far from a real surface's. So may the line-up, where the crystals hardly bond.", "In the slab of LaCuOS, the elements' potentials have shifted from the bulk's by amounts that differ by 0.27 eV, and their mean places its edges.", "LaCuOS's bare levels, and so the dipole, are those of its partly filled plane, and may be far from a real surface's. So may the line-up, where the crystals hardly bond.", "The joined cell has rearranged, moving an atom of Cu in LaCuOS by 2.0 Å, and another search could end elsewhere.", "The crystals have begun to react or mix, and the values include that. These atoms have lost at least half of their shortest bonds to their own crystal, and are bonded to the other: 1 Cu of LaCuOS (from S to Sb).", "Alone, the slab of GaSb has rearranged, moving an atom of Ga by 1.3 Å. Its bare levels are that slab's, and the work is measured against it.", "Alone, the slab of LaCuOS has rearranged, moving an atom of Cu by 2.8 Å. Its bare levels are that slab's, and the work is measured against it."]}, "run_times": ["structure search with the learned potential PET-MAD and D3 (184 atoms): 493 s on 16 vCPUs (AMD EPYC).", "r²SCAN+rVV10 potentials and edges of a bulk crystal in our DFT code, 2 runs (2 to 8 atoms): 4 s each on 16 vCPUs (AMD EPYC).", "HSE06 band edges of a bulk crystal in our DFT code, 2 runs (2 to 8 atoms): 8 to 9 s each on 16 vCPUs (AMD EPYC).", "r²SCAN+rVV10 relaxation of a slab in our DFT code, 6 runs (64 to 184 atoms): 94 to 3,754 s each on 16 vCPUs (Intel Xeon).", "r²SCAN+rVV10 single point of a slab in our DFT code, 2 runs (184 atoms): 620 to 880 s each on 60 vCPUs (AMD EPYC, Intel Xeon).", "r²SCAN+rVV10 single point of a slab in our DFT code, 3 runs (64 to 120 atoms): 131 to 371 s each on 16 vCPUs (Intel Xeon)."]}